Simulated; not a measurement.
{"material": "amorphous Ge₁₈Si₁₃Ga₉Se₆₀", "family": "chalcogenide glasses", "design": {"Ge": 18, "As": 0, "Sb": 0, "Si": 13, "Ga": 9, "chalcogens": {"Se": 100}}, "nominal_atomic_percent": {"Ge": 18, "Si": 13, "Ga": 9, "Se": 60.0}, "method": "One small cell of this glass, which a learned potential quenched from the melt. r²SCAN-D3 in the DFT code relaxed the atoms without spin, in a cell whose volume the potential had set, and HSE06 was run on the result. A gap lies between a cell's highest filled and lowest empty levels at Γ. The gap without tail states leaves about four orbitals per hundred atoms out of each band. The formation energy is from the elements' crystals, with no correction. The quench is many orders of magnitude faster than any real melt's, and the glass has no hydrogen or pores, so a deposited film may be denser or lighter. This composition may crystallise or unmix when it is really melted. In tests r²SCAN-D3 lowered the potential's resting cells by 20 to 75 meV/atom, so the potential's structures are approximate.", "check_against_measurements": "None of these values has been checked against measurements.", "atoms_in_the_cell": {"Ga": 8, "Ge": 15, "Se": 50, "Si": 11}, "shows_crystalline_order": false, "formation_energy_ev_per_atom": -0.353, "r2scan_gap_ev": 1.369, "r2scan_gap_without_tail_states_ev": 2.072, "hse06_gap_ev": 1.792, "hse06_gap_without_tail_states_ev": 2.576, "relaxation": {"converged": true, "steps": 17, "energy_change_ev": -3.728, "largest_force_left_ev_per_angstrom": 0.044}, "structure_from_the_learned_potential": {"cubic_cell_side_angstrom": 13.428, "positions_angstrom": {"Ga": [[7.233, 13.376, 2.1], [1.22, 7.039, 2.821], [5.185, 11.384, 0.93], [2.163, 5.327, 0.226], [4.615, 8.394, 1.342], [7.828, 6.492, 12.513], [8.351, 9.396, 1.787], [0.319, 7.579, 12.53]], "Ge": [[11.069, 8.087, 7.628], [9.084, 3.268, 3.975], [10.923, 9.172, 11.002], [10.353, 9.999, 4.693], [6.296, 10.734, 4.517], [6.465, 12.222, 7.909], [0.771, 0.22, 3.833], [4.627, 1.154, 12.32], [12.237, 1.447, 8.472], [1.626, 6.051, 9.377], [3.171, 10.921, 7.053], [7.513, 5.104, 2.982], [7.296, 4.077, 10.257], [9.166, 6.823, 8.92], [5.041, 9.154, 10.705]], "Se": [[2.888, 10.029, 9.486], [2.914, 3.345, 6.224], [1.177, 2.831, 3.321], [9.656, 10.163, 7.27], [4.442, 10.263, 3.018], [2.744, 13.093, 11.627], [6.159, 3.766, 1.435], [11.191, 12.304, 13.366], [5.567, 10.082, 6.791], [9.03, 1.47, 1.425], [9.235, 4.0, 6.374], [4.886, 0.332, 1.306], [12.075, 7.083, 10.904], [7.17, 12.907, 4.466], [0.98, 0.598, 7.981], [7.161, 6.915, 7.615], [12.509, 2.47, 0.457], [10.92, 7.519, 5.194], [12.723, 3.661, 7.689], [9.187, 12.321, 10.268], [10.679, 8.844, 1.509], [3.774, 6.53, 8.166], [5.837, 5.009, 4.813], [7.602, 11.373, 0.628], [6.082, 3.334, 8.155], [0.527, 9.193, 3.635], [0.377, 9.852, 13.232], [0.851, 5.949, 4.946], [11.758, 0.616, 3.613], [13.342, 6.012, 1.001], [6.053, 11.484, 10.459], [9.392, 4.93, 0.036], [5.943, 5.632, 11.329], [8.012, 9.067, 4.204], [9.539, 4.606, 9.7], [2.715, 2.96, 13.262], [11.797, 1.513, 10.822], [4.101, 13.174, 8.006], [7.642, 2.135, 11.635], [1.348, 13.136, 1.462], [8.543, 8.25, 10.899], [2.526, 6.779, 11.689], [3.471, 6.381, 2.084], [3.945, 9.842, 12.946], [10.686, 0.235, 7.136], [6.901, 7.537, 1.13], [0.039, 8.766, 7.424], [2.575, 3.541, 9.76], [12.502, 11.373, 9.723], [11.187, 4.402, 3.411]], "Si": [[12.339, 2.602, 2.728], [1.414, 2.825, 7.86], [7.991, 3.153, 0.257], [11.552, 10.045, 13.213], [10.563, 11.863, 8.512], [1.177, 1.936, 1.157], [3.928, 4.301, 8.027], [7.175, 4.857, 6.634], [11.256, 12.746, 11.136], [3.875, 12.028, 10.007], [13.223, 7.896, 5.337]]}}, "structure_relaxed_by_dft": {"cubic_cell_side_angstrom": 13.428, "positions_angstrom": {"Ga": [[7.463, 0.305, 2.068], [1.27, 7.124, 2.839], [5.253, 11.439, 1.041], [2.161, 5.342, 0.283], [4.703, 8.398, 1.251], [7.719, 6.509, 12.559], [8.433, 9.436, 1.883], [0.141, 7.45, 12.581]], "Ge": [[11.175, 8.428, 8.404], [8.686, 2.858, 4.11], [10.747, 8.94, 10.941], [10.422, 10.038, 4.888], [6.368, 10.892, 4.605], [6.395, 12.0, 7.775], [0.836, 12.82, 3.605], [4.688, 1.655, 12.584], [12.254, 1.375, 8.414], [1.435, 6.012, 9.36], [2.706, 10.76, 6.911], [7.64, 4.94, 3.039], [7.12, 4.195, 10.224], [9.044, 7.026, 8.921], [4.796, 9.29, 10.493]], "Se": [[2.721, 10.564, 9.505], [2.991, 3.293, 6.242], [0.987, 2.086, 3.541], [9.512, 10.184, 7.439], [4.506, 10.14, 2.99], [3.011, 0.041, 11.564], [6.16, 3.773, 1.334], [11.407, 12.314, 13.266], [5.267, 9.936, 6.734], [9.174, 1.49, 0.907], [8.98, 3.778, 6.388], [5.072, 0.379, 1.428], [11.793, 6.742, 11.222], [7.871, 0.559, 4.397], [0.991, 0.461, 7.939], [7.164, 7.043, 7.423], [12.455, 2.279, 0.682], [11.276, 7.764, 5.359], [12.752, 3.568, 7.587], [9.206, 12.455, 10.326], [10.742, 8.989, 1.544], [3.591, 6.589, 8.143], [5.745, 4.994, 4.775], [7.677, 11.477, 0.843], [5.973, 3.473, 8.15], [0.753, 9.372, 3.472], [0.309, 9.741, 13.029], [1.019, 6.095, 4.958], [11.761, 13.038, 3.384], [13.4, 5.942, 1.132], [6.063, 11.495, 10.344], [9.39, 5.0, 13.377], [5.776, 5.7, 11.364], [8.098, 9.04, 4.259], [9.313, 4.785, 9.688], [2.494, 2.962, 13.388], [11.915, 1.604, 10.762], [4.419, 0.136, 7.964], [7.579, 2.228, 11.451], [1.594, 12.905, 1.177], [8.31, 8.29, 11.009], [2.347, 6.719, 11.705], [3.511, 6.426, 2.014], [4.012, 9.947, 12.941], [10.617, 0.3, 7.067], [6.957, 7.563, 1.209], [0.862, 9.023, 7.287], [2.441, 3.52, 9.702], [12.481, 11.558, 9.537], [11.1, 3.347, 4.052]], "Si": [[12.131, 1.761, 2.916], [1.407, 2.667, 7.746], [7.981, 3.235, 0.104], [11.486, 10.013, 13.051], [10.459, 11.961, 8.496], [1.111, 1.646, 1.26], [3.825, 4.4, 8.065], [7.095, 4.95, 6.545], [11.325, 12.838, 11.078], [4.017, 12.457, 9.864], [0.135, 8.153, 5.313]]}}, "run_times": ["a learned potential's quench at 0.5 K/ps in LAMMPS, 4 melts to a run, 4 runs (400 atoms): 5,814 to 6,224 s each on 4 vCPUs (AMD EPYC).", "a learned potential's quench of 6 small cells in LAMMPS (80 atoms): 208 s on 4 vCPUs (AMD EPYC).", "r²SCAN-D3 relaxation, 6 runs (76 to 84 atoms): 89 to 560 s each on 16 vCPUs (Intel Xeon).", "r²SCAN-D3 single point, 6 runs (76 to 84 atoms): 13 to 26 s each on 16 vCPUs (Intel Xeon).", "HSE06 single point, 6 runs (76 to 84 atoms): 42 to 75 s each on 16 vCPUs (Intel Xeon)."]}